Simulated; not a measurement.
{"formula": "LaO(NO3)", "space_group": "Pcca", "property": "phonon spectrum", "method": {"name": "harmonic phonons by finite displacements in r²SCAN+rVV10", "program": "Our DFT code for the forces and phonopy 4.13 for the interpolation, with our own scripts for the force constants and sums", "known_error": "In our tests of r²SCAN on insulators without moments, the highest optical frequency at Γ, without any longitudinal shift, was typically 1.3% from the measured one (91 crystals) and the entropy at 298 K 1.2% (62), with nine in ten within about 6 and 4%, but one soft polar mode was 30% too low."}, "notes": ["The force constants are from frozen waves at 8 distinct wavevectors, on a superlattice that is at least 11 Å across.", "The LO–TO splitting is from Born charges and ε∞ found by perturbation theory in our DFT code with r²SCAN.", "The optical frequencies at Γ are without the shift of the longitudinal modes.", "The sums over the modes are given whether or not the crystal survives to each temperature, and leave out anharmonicity and thermal expansion.", "An instability between the calculated wavevectors could be missed, as could a weak one to a uniform strain.", "The Debye temperature is that of a Debye spectrum with the same mean frequency, and can lie far from the usual one, which rests on the sound waves.", "The dispersion's lines are in the reciprocal axes of the conventional cell, and run from Γ up to the wave that doubles the primitive cell. A point with * is interpolated, which is least sure for the lowest branches, and can make a real mode imaginary. At ζ = 0 the longitudinal modes have their shift for that direction.", "Wavevectors q are in the reciprocal axes of the conventional cell.", "The remaining notes are on the crystal's structure and ground state.", "Only estimates put some other structures of this formula higher, so one may still be lower. They rest partly on a stored DFT result in VASP's r²SCAN+rVV10, shifted by a fit to the scale of our DFT code's r²SCAN+rVV10, and partly on a structure that a learned potential relaxed, and DFT didn't.", "The gap in r²SCAN+rVV10 is typically 20 to 30% too narrow, by our tests."], "caution": "Some of these results are doubtful; see the notes after them.", "values": {"has_imaginary_modes": false, "highest_frequency_cm-1": 1635, "optical_frequencies_at_gamma_cm-1": [44, 57, 74, 77, 94, 117, 120, 120, 121, 124, 128, 128, 142, 143, 145, 155, 159, 162, 169, 175, 176, 191, 196, 197, 203, 203, 205, 208, 214, 216, 233, 244, 250, 262, 263, 280, 299, 301, 319, 341, 427, 430, 482, 532, 537, 693, 694, 694, 699, 709, 711, 714, 716, 816, 816, 816, 817, 1062, 1062, 1068, 1073, 1237, 1239, 1239, 1240, 1540, 1541, 1565, 1590], "highest_longitudinal_frequency_at_gamma_cm-1": 1635, "frequencies_at_zone_boundary_cm-1": {"q = (0, 1/2, 0)": [32, 42, 45, 49, 62, 71, 75, 77, 99, 124, 125, 128, 129, 130, 133, 135, 140, 146, 151, 161, 165, 175, 180, 191, 195, 199, 203, 203, 205, 207, 213, 215, 220, 223, 244, 247, 263, 266, 278, 300, 301, 319, 341, 427, 430, 532, 536, 543, 693, 694, 694, 700, 709, 710, 714, 716, 816, 816, 816, 817, 1062, 1062, 1073, 1078, 1237, 1238, 1240, 1240, 1540, 1541, 1590, 1635], "q = (1/2, 1/2, 0)": [51, 51, 70, 70, 76, 76, 89, 89, 106, 106, 113, 113, 132, 132, 148, 148, 148, 148, 158, 158, 170, 170, 177, 177, 186, 186, 194, 194, 200, 200, 203, 203, 234, 234, 237, 237, 282, 282, 314, 314, 340, 340, 399, 399, 497, 497, 502, 502, 693, 693, 697, 697, 712, 712, 714, 714, 817, 817, 818, 818, 1063, 1063, 1067, 1067, 1247, 1247, 1254, 1254, 1551, 1551, 1562, 1562], "q = (1/2, 0, 0)": [56, 56, 71, 71, 78, 78, 91, 91, 109, 109, 122, 122, 124, 124, 142, 142, 151, 151, 161, 161, 168, 168, 182, 182, 182, 182, 192, 192, 197, 197, 203, 203, 230, 230, 239, 239, 284, 284, 314, 314, 339, 339, 396, 396, 500, 500, 506, 506, 693, 693, 697, 697, 713, 713, 714, 714, 817, 817, 818, 818, 1063, 1063, 1067, 1067, 1243, 1243, 1264, 1264, 1547, 1547, 1562, 1562], "q = (0, 0, 1/2)": [58, 58, 75, 75, 77, 77, 83, 83, 113, 113, 114, 114, 124, 124, 142, 142, 157, 157, 162, 162, 164, 164, 176, 176, 187, 187, 198, 198, 198, 198, 199, 199, 228, 228, 245, 245, 269, 269, 313, 313, 366, 366, 387, 387, 500, 500, 501, 501, 694, 694, 696, 696, 711, 711, 716, 716, 816, 816, 818, 818, 1062, 1062, 1067, 1067, 1243, 1243, 1265, 1265, 1547, 1547, 1562, 1562], "q = (0, 1/2, 1/2)": [59, 59, 71, 71, 78, 78, 89, 89, 101, 101, 107, 107, 134, 134, 147, 147, 155, 155, 162, 162, 169, 169, 171, 171, 187, 187, 192, 192, 196, 196, 207, 207, 231, 231, 240, 240, 272, 272, 314, 314, 366, 366, 390, 390, 490, 490, 504, 504, 694, 694, 696, 696, 711, 711, 716, 716, 816, 816, 818, 818, 1062, 1062, 1067, 1067, 1249, 1249, 1254, 1254, 1552, 1552, 1561, 1561], "q = (1/2, 1/2, 1/2)": [70, 70, 70, 70, 92, 92, 92, 92, 104, 104, 104, 104, 135, 135, 135, 135, 146, 146, 146, 146, 166, 166, 166, 166, 199, 199, 199, 199, 205, 205, 205, 205, 234, 234, 234, 234, 332, 332, 332, 332, 374, 374, 374, 374, 477, 477, 477, 477, 695, 695, 695, 695, 714, 714, 714, 714, 816, 816, 816, 816, 1063, 1063, 1063, 1063, 1255, 1255, 1255, 1255, 1552, 1552, 1552, 1552], "q = (1/2, 0, 1/2)": [71, 71, 71, 71, 95, 95, 95, 95, 102, 102, 102, 102, 136, 136, 136, 136, 149, 149, 149, 149, 168, 168, 168, 168, 192, 192, 192, 192, 206, 206, 206, 206, 233, 233, 233, 233, 332, 332, 332, 332, 374, 374, 374, 374, 478, 478, 478, 478, 695, 695, 695, 695, 714, 714, 714, 714, 816, 816, 816, 816, 1063, 1063, 1063, 1063, 1256, 1256, 1256, 1256, 1552, 1552, 1552, 1552]}, "dispersion_cm-1": {"(ζ, 0, 0)": {"ζ = 0": [0, 0, 0, 44, 57, 74, 77, 99, 117, 120, 120, 121, 125, 128, 128, 143, 145, 149, 155, 159, 162, 169, 175, 177, 191, 196, 197, 203, 203, 208, 212, 214, 216, 233, 244, 250, 262, 280, 298, 299, 301, 319, 427, 430, 466, 482, 532, 537, 693, 694, 694, 699, 710, 711, 714, 716, 816, 817, 817, 818, 1061, 1062, 1068, 1073, 1237, 1239, 1240, 1289, 1540, 1541, 1565, 1590], "ζ = 1/4*": [37, 41, 50, 66, 73, 75, 77, 100, 102, 115, 119, 119, 123, 126, 139, 144, 152, 153, 156, 157, 165, 169, 175, 177, 184, 191, 197, 197, 203, 205, 205, 216, 219, 228, 243, 245, 278, 293, 294, 305, 319, 321, 416, 420, 481, 482, 522, 528, 693, 694, 695, 699, 711, 712, 714, 716, 816, 817, 817, 818, 1062, 1063, 1066, 1071, 1239, 1241, 1247, 1282, 1541, 1546, 1558, 1581], "ζ = 1/2": [56, 56, 71, 71, 78, 78, 91, 91, 109, 109, 122, 122, 124, 124, 142, 142, 151, 151, 161, 161, 168, 168, 182, 182, 182, 182, 192, 192, 197, 197, 203, 203, 230, 230, 239, 239, 284, 284, 314, 314, 339, 339, 396, 396, 500, 500, 506, 506, 693, 693, 697, 697, 713, 713, 714, 714, 817, 817, 818, 818, 1063, 1063, 1067, 1067, 1243, 1243, 1264, 1264, 1547, 1547, 1562, 1562]}, "(0, ζ, 0)": {"ζ = 0": [0, 0, 0, 44, 57, 74, 77, 94, 117, 120, 120, 121, 125, 128, 128, 142, 143, 155, 159, 162, 169, 175, 177, 191, 192, 196, 197, 203, 203, 205, 208, 214, 216, 233, 244, 250, 263, 265, 280, 299, 301, 319, 341, 427, 430, 532, 537, 543, 693, 694, 694, 700, 709, 711, 714, 716, 816, 816, 817, 817, 1061, 1062, 1073, 1078, 1237, 1239, 1239, 1240, 1540, 1541, 1590, 1635], "ζ = 1/4*": [22, 26, 33, 45, 59, 72, 76, 86, 107, 123, 124, 124, 127, 128, 131, 142, 144, 146, 153, 160, 167, 175, 179, 191, 196, 198, 203, 203, 205, 206, 208, 214, 216, 230, 244, 249, 263, 266, 279, 299, 301, 319, 341, 427, 430, 532, 537, 543, 693, 694, 694, 700, 709, 711, 714, 716, 816, 816, 817, 817, 1061, 1062, 1073, 1078, 1237, 1238, 1240, 1240, 1540, 1541, 1590, 1635], "ζ = 1/2": [32, 42, 45, 49, 62, 71, 75, 77, 99, 124, 125, 128, 129, 130, 133, 135, 140, 146, 151, 161, 165, 175, 180, 191, 195, 199, 203, 203, 205, 207, 213, 215, 220, 223, 244, 247, 263, 266, 278, 300, 301, 319, 341, 427, 430, 532, 536, 543, 693, 694, 694, 700, 709, 710, 714, 716, 816, 816, 816, 817, 1062, 1062, 1073, 1078, 1237, 1238, 1240, 1240, 1540, 1541, 1590, 1635]}, "(0, 0, ζ)": {"ζ = 0": [0, 0, 0, 44, 57, 74, 77, 94, 117, 120, 121, 125, 128, 128, 130, 142, 143, 145, 155, 159, 162, 169, 176, 177, 191, 196, 197, 203, 205, 207, 210, 214, 216, 233, 244, 250, 262, 263, 280, 301, 319, 341, 427, 430, 457, 482, 532, 537, 693, 694, 694, 699, 709, 711, 716, 716, 816, 816, 817, 819, 1061, 1062, 1068, 1073, 1237, 1239, 1239, 1293, 1540, 1541, 1565, 1590], "ζ = 1/4*": [34, 38, 60, 65, 69, 78, 78, 95, 103, 103, 120, 123, 128, 131, 136, 136, 150, 155, 156, 159, 167, 170, 171, 175, 193, 195, 196, 196, 202, 202, 205, 213, 217, 233, 239, 251, 265, 269, 305, 308, 318, 352, 411, 422, 472, 483, 523, 526, 693, 694, 695, 698, 710, 711, 716, 716, 816, 816, 817, 818, 1061, 1064, 1065, 1071, 1240, 1241, 1247, 1284, 1542, 1546, 1558, 1581], "ζ = 1/2": [58, 58, 75, 75, 77, 77, 83, 83, 113, 113, 114, 114, 124, 124, 142, 142, 157, 157, 162, 162, 164, 164, 176, 176, 187, 187, 198, 198, 198, 198, 199, 199, 228, 228, 245, 245, 269, 269, 313, 313, 366, 366, 387, 387, 500, 500, 501, 501, 694, 694, 696, 696, 711, 711, 716, 716, 816, 816, 818, 818, 1062, 1062, 1067, 1067, 1243, 1243, 1265, 1265, 1547, 1547, 1562, 1562]}}, "density_of_states": {"bin_width_cm-1": 100, "percent_of_modes": [11, 28, 13, 8, 5, 2, 6, 6, 6, 0, 6, 0, 6, 0, 0, 5, 0]}, "mean_frequency_cm-1": 478, "mean_frequency_by_element_cm-1": {"La": 142, "N": 932, "O": 449}, "debye_temperature_of_the_mean_frequency_K": 918, "widest_gap_cm-1": 247, "branch_groups": [{"branches": 36, "range_cm-1": [0, 251], "kinetic_energy_percent": {"O": 61, "La": 32}}, {"branches": 12, "range_cm-1": [262, 543], "kinetic_energy_percent": {"O": 96}}, {"branches": 4, "range_cm-1": [692, 700], "kinetic_energy_percent": {"O": 91}}, {"branches": 4, "range_cm-1": [709, 717], "kinetic_energy_percent": {"O": 94}}, {"branches": 4, "range_cm-1": [816, 819], "kinetic_energy_percent": {"N": 76, "O": 24}}, {"branches": 4, "range_cm-1": [1061, 1078], "kinetic_energy_percent": {"O": 95}}, {"branches": 4, "range_cm-1": [1237, 1293], "kinetic_energy_percent": {"N": 73, "O": 27}}, {"branches": 4, "range_cm-1": [1540, 1635], "kinetic_energy_percent": {"N": 65, "O": 35}}], "zero_point_energy_meV_per_atom": 89.0, "vibrational_free_energy_meV_per_atom": {"50 K": 89, "100 K": 86, "200 K": 75, "298 K": 57, "600 K": -31, "1000 K": -198}, "vibrational_entropy_J_per_K_mol_atoms": {"50 K": 2.0, "100 K": 6.5, "200 K": 14.6, "298 K": 20.8, "600 K": 34.3, "1000 K": 45.8}, "isochoric_heat_capacity_J_per_K_mol_atoms": {"50 K": 4.0, "100 K": 9.1, "200 K": 14.1, "298 K": 17.0, "600 K": 21.4, "1000 K": 23.4}, "isochoric_specific_heat_at_298_K_J_per_g_K": 0.469, "mean_on_site_force_constant_N_per_m": {"La": 207, "N": 926, "O": 318}, "rms_displacement_along_one_axis_at_298_K_Å": {"La": 0.08, "N": 0.111, "O": 0.135}, "rms_displacement_along_one_axis_at_0_K_Å": {"La": 0.033, "N": 0.056, "O": 0.069}, "rms_displacement_by_axis_at_298_K_Å": {"La": {"a": 0.072, "b": 0.093, "c": 0.072}, "N": {"a": 0.115, "b": 0.093, "c": 0.124}, "O": {"a": 0.136, "b": 0.127, "c": 0.141}}}, "structure": {"cell": {"a": 5.818, "b": 9.024, "c": 5.817}, "sites": [["La", "4c", 0, 0.1353, 0.25], ["N", "4c", 0, 0.6287, 0.25], ["O", "4c", 0, 0.4954, 0.25], ["O", "4d", 0.25, 0, 0.0107], ["O", "8f", 0.1303, 0.2965, 0.8835]], "relaxed_in": "r²SCAN+rVV10", "starting_structure": "a guess, made by putting other elements into another crystal's structure, and relaxing or resizing it with learned potentials"}, "ground_state": {"method": "r²SCAN+rVV10", "program": "our DFT code", "energy_above_hull_meV_per_atom": 0, "magnetic_order": "none"}, "notes_on_the_results": {"notes": ["The zone's boundary is listed only where a wave doubles the cell. The softest mode there has 60% of its kinetic energy on La and 34% on O, and moves the atoms mostly along c. O moves furthest.", "The displacements are rough, since they rest on long waves that slide layers, chains or molecules past one another."]}, "run_times": {"this_property": ["Our DFT code, r²SCAN+rVV10 single point (24 atoms, 64 k-points): 28 s on 4 vCPUs (Intel Xeon).", "Our DFT code, r²SCAN+rVV10 single point, 89 runs: from 11 s (24 atoms, 64 k-points) to 47 s (48 atoms, 32 k-points) on 16 vCPUs (AMD EPYC), summing to 38 min.", "Our DFT code, r²SCAN DFPT permittivity and Born charges with their ground state (24 atoms, 36 k-points, further k-points of its own for the field's response): 18 s on 16 vCPUs (AMD EPYC).", "phonopy, phonon spectrum and thermal properties from given force constants (24 atoms): 4 s on 4 vCPUs (AMD EPYC).", "phonopy, phonon density of states from given force constants (24 atoms): 2 s on 4 vCPUs (AMD EPYC).", "phonopy, phonon dispersion from given force constants (24 atoms): 2 s on 4 vCPUs (AMD EPYC).", "Together these used 10 vCPU-hours."]}}